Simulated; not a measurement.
{"property": "local vibrational modes of a defect", "host": "hafnon, HfSiO₄", "formula": "HfSiO4", "defect": "an interstitial H paired with an interstitial H", "symbol": "H_i–H_i", "charge": "0", "space_group_of_the_host": "I4_1/amd", "series": ["Local modes of an interstitial H paired with another defect, in hafnon, HfSiO₄", "Local modes of H_i–H_i in hafnon, HfSiO₄, by charge", "Local modes of H_i–H_i(0) across hosts"], "method": "Every value is calculated by DFT, and not measured, in the plane-wave PAW program VASP 6.6.1, and is in the meta-GGA r²SCAN unless it's under another method's name. The cell has 96 sites, on the lattice of r²SCAN in our DFT code, with one mean-value k-point, a cutoff of 500 eV and the PAW files H_GW, Hf_sv_GW, O_GW_new and Si. Each run began with a rough one in PBEsol. The form and spin that it starts from were the lowest at this charge in HSE06, in a search of many sites, shapes and spins in our DFT code, on an earlier build, in which this charge is stable for some Fermi levels. That leaves out states whose carrier spreads into the host's bands. Such a search misses a lower form in about 4% of cases. r²SCAN relaxed that start, and moved each light atom (H#2 and H#1) by ±0.02 Å along three axes. The other force constants began as the perfect supercell's in r²SCAN, with guessed springs for new bonds. Those that a local mode needs were then calculated, by further moves along it, until at least 95% of it lay along calculated moves. That analysis is by our own code. To compare methods, the screened hybrid HSE06 and the GGAs PBEsol and RPBE were each set to relax the defect in that cell, and to move it there along the highest of those modes, up to three (only the highest of a degenerate set), allowing for a small change in their shape. All keep that one lattice. Each method's own would change its values. A stretch's anharmonic levels solve Schrödinger's equation on r²SCAN's curve along that mode alone. That leaves out its coupling to bends, rotation and the neighbours' own motion, which matters most for H between two atoms or in a strong hydrogen bond. There is no dispersion term, spin–orbit coupling, temperature or zero-point expansion of the lattice.", "lab_check": "For modes of H, r²SCAN passed a check against 43 measured lines, mostly stretches, in Si, Ge, III–V and II–VI compounds and oxides. Taking the anharmonic fundamental where one is given, it was 3.3% off on average and 12% at worst, and its changes between defects in one host were 15% off, with the right sign in all 61 that were over 3%. Ten of those stretches have only a harmonic value, which was 5% too high on average. With the same anharmonic shifts, HSE06 was about 4% off (mostly too high), PBEsol 6% (mostly too low) and RPBE 3%. Over both H and heavier atoms, 45 isotope shifts were 4.6% off. Most of the measured lines were read in abstracts, reviews and tables, and no mode in a gap of the host's bands was among them.", "known_error": "In 95 defects in oxides, nitrides and other crystals with wide gaps, a cell of about twice this size changed local modes by 0.5% on average and 2.6% at most, but for one that relaxed otherwise. A 2×2×2 k-mesh changed those of about 120 defects by 0.2% on average and 3% at most. Harder PAW files at 950 eV changed 115 defects' modes by 0.5% on average and 7% at most. Moving every atom changed three defects' by at most 0.2%. A mode near a band's edge can count as local in one cell and not in another, and one can be missed if it's weakly localised, above all in a gap, or if it lies mostly on a displaced neighbour. Under 1,000 cm⁻¹ HSE06's values, which come from its forces, are now and then rough. ", "definitions": "A local mode here lies outside the perfect crystal's phonon bands (over 1% above their top, or in a gap and 2.5% clear of them), and has at least 30% of its kinetic energy on the light atoms and their neighbours. The defect's other atoms may have modes of their own, which are given apart, and only where they were calculated and lie over 2% above the bands. The point group is that of the atoms within about 3 Å of the defect, to 0.05 Å. Modes that it makes degenerate are given as one, at their mean, since the cell's shape and its k-points can split them, and can lower the point group too. Wavenumbers are harmonic unless they're called anharmonic, and are for each element's commonest isotope. Whether a mode shows in infrared absorption or Raman scattering isn't calculated. A light atom's force constants and own wavenumbers are with every other atom held, along its three principal axes, and aren't lines of a spectrum. Its quartiles are those of the wavenumbers among which its kinetic energy along that axis is shared once all atoms move. Inside the host's bands these are rough, since they rest mostly on the perfect crystal's force constants, and are no sharp lines. A small v is a vacancy.", "structure_in_r²SCAN": {"shape": "One H lies between the sites, with 1 H at 0.73 Å, 4 O at 1.92 to 2.26 Å and 1 Hf at 2.21 Å. One H lies between the sites, with 1 H at 0.73 Å, 4 O at 1.92 to 2.26 Å and 1 Hf at 2.21 Å. Those two atoms are 0.73 Å apart.", "point_group": "C2", "atoms_Å": {"H#1": "0.000 0.000 0.000", "H#2": "-0.161 0.160 0.694", "Hf#3": "1.459 1.620 0.350"}, "largest_force_left_eV/Å": 0.005}, "electrons_in_r²SCAN": {"net_spin_μB": 0, "least_gap_within_one_spin_at_the_k_point_eV": 5.57, "energies_of_other_net_spins_above_it_unrelaxed_eV": {"2 μB": 5.79}}, "top_of_the_host's_phonon_bands_in_r²SCAN": "1117 cm⁻¹, from the force constants of a perfect cell of 180 sites. Those lack the long-range field of the longest longitudinal optical waves, which may lie higher, or in a gap. Without that field a gap among the optical bands can also close, and a mode in it then isn't listed.", "local_modes": [{"r²SCAN_wavenumber_cm⁻¹": 4457, "degeneracy": 1, "lies": "299% above the host's phonon bands", "motion": "It mainly stretches H#1–H#2.", "shares_of_its_kinetic_energy": {"H#1": 0.5, "H#2": 0.5}, "moves_for_a_longest_of_1": {"H#1": "0.21 -0.23 -0.95", "H#2": "-0.23 0.21 0.95"}, "changes_of_bonds_with_those_moves": {"H#1–H#2": 2.0, "H#2–Hf#3": 0.18, "H#1–Hf#3": 0.18}, "direction_of_H#2's_move": "18° from the c axis", "isotopes_in_r²SCAN": [{"change": "D in place of H at H#2 and H#1", "wavenumber_cm⁻¹": 3153, "shift_cm⁻¹": -1304.2, "ratio_of_H's_to_D's": 1.414}], "anharmonic_in_r²SCAN": {"fundamental_cm⁻¹": 4228, "change_from_the_harmonic_%": -5.2, "first_overtone_cm⁻¹": 8223, "fundamental_with_D_cm⁻¹": 3039, "ratio_of_H's_to_D's": 1.391, "change_in_H#2–H#1_in_Å_and_energy_in_eV": ["-0.312 4.352", "-0.156 0.658", "0.000 0.000", "0.156 0.326", "0.312 0.989", "0.468 1.724", "0.624 2.428"]}, "by_method_cm⁻¹": {"r²SCAN": 4457, "HSE06": 4466, "PBEsol": 4142, "RPBE": 4369}, "methods'_range_as_%_of_their_mean": 7.4}, {"r²SCAN_wavenumber_cm⁻¹": 1203, "degeneracy": 1, "lies": "8% above the host's phonon bands", "motion": "The H₂ molecule mainly rattles as a whole.", "shares_of_its_kinetic_energy": {"H#2": 0.47, "H#1": 0.46}, "moves_for_a_longest_of_1": {"H#1": "-0.43 0.90 0.08", "H#2": "-0.91 0.42 0.08"}, "changes_of_bonds_with_those_moves": {"H#2–Hf#3": 0.4, "H#1–Hf#3": -0.39}, "direction_of_H#2's_move": "85° from the c axis", "isotopes_in_r²SCAN": [{"change": "D in place of H at H#2 and H#1", "no_value": "It then mixes with other modes, or no longer counts as local."}], "by_method_cm⁻¹": {"r²SCAN": 1203, "HSE06": 1206, "PBEsol": 1165, "RPBE": 1167}, "methods'_range_as_%_of_their_mean": 3.4}], "light_atoms_in_r²SCAN": [{"atom": "H#2", "neighbours_Å": {"H#1": 0.73, "Hf#3": 2.208}, "angle_between_them_°": 80, "principal_axes": [{"axis": "-0.25 0.22 0.94", "force_constant_eV/Å²": 37.6, "own_wavenumber_cm⁻¹": 3186}, {"axis": "0.89 0.45 0.13", "force_constant_eV/Å²": 3.81, "own_wavenumber_cm⁻¹": 1014}, {"axis": "0.39 -0.87 0.30", "force_constant_eV/Å²": 2.54, "own_wavenumber_cm⁻¹": 828}], "harmonic_zero_point_energy_saved_by_D_meV": 75}, {"atom": "H#1", "neighbours_Å": {"H#2": 0.73, "Hf#3": 2.208}, "angle_between_them_°": 80, "principal_axes": [{"axis": "-0.22 0.25 0.94", "force_constant_eV/Å²": 37.6, "own_wavenumber_cm⁻¹": 3186}, {"axis": "-0.45 -0.88 0.12", "force_constant_eV/Å²": 3.8, "own_wavenumber_cm⁻¹": 1012}, {"axis": "0.86 -0.40 0.31", "force_constant_eV/Å²": 2.55, "own_wavenumber_cm⁻¹": 830}], "harmonic_zero_point_energy_saved_by_D_meV": 75}], "bonds_by_method_Å": {"H#1–H#2": {"r²SCAN": 0.73, "HSE06": 0.734, "PBEsol": 0.759, "RPBE": 0.736}}, "host_crystal": {"primitive_cell_Å": ["3.2906 3.2906 2.9854", "-3.2906 -3.2906 2.9854", "3.2906 -3.2906 -2.9854"], "supercell_matrices": {"96 sites": [[-2, 0, 0], [0, 0, -2], [-2, -2, -2]]}}, "run_times": ["r²SCAN relaxation, force constants and local modes, in VASP, in the small cell (98 atoms): 3,937 s on 16 vCPUs (AMD EPYC).", "HSE06 relaxation and displacements, in VASP, in the small cell (98 atoms): 2,703 s on 32 vCPUs (AMD EPYC).", "PBEsol relaxation and displacements, in VASP, in the small cell (98 atoms): 832 s on 16 vCPUs (AMD EPYC).", "RPBE relaxation and displacements, in VASP, in the small cell (98 atoms): 875 s on 16 vCPUs (AMD EPYC).", "r²SCAN single point at another spin, in VASP, in the small cell, begun again by direct minimisation as density mixing had failed (98 atoms): 2,571 s on 16 vCPUs (AMD EPYC)."]}